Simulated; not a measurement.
{"title": "H dissolved in Ta₄N₅, between its sites and at its vacancies", "series": ["H in conducting nitrides, at vacancies", "H in conducting nitrides, between the sites", "Light impurities in Ta₄N₅, at N vacancies", "Light impurities in Ta₄N₅, at Ta vacancies", "Light impurities in Ta₄N₅, between the sites"], "method": "Plane-wave PAW DFT in VASP 6.6.1, in a neutral periodic cell of the ideal crystal, of fixed size, with no spin–orbit coupling. The supercells have no spin, though PBEsol tested the guest's main structures for a moment. The learned potentials PET-MAD-S 1.6 and PET-OMat-S 1.0 proposed structures and shaped the optimiser's steps, and give none of the values. r²SCAN relaxed them with quicker settings: a coarse 2×2×2 k-mesh, a smearing of 0.2 eV, a cutoff of 400 eV, and softer PAW datasets, some with fewer semicore shells. Those also gave the guest's force constants, by central differences with the host held still. Its final energies are single points at 500 eV, with the recommended or harder datasets, on a 5×5×5 mesh in the coarse mesh's density (Harris's energy), extrapolated from a smearing of 0.1 eV to none. For those each structure was given any symmetry that it had within 0.1 Å, and stretched to those datasets' lattice, which was relaxed at 800 eV. r²SCAN+rVV10, PBEsol and RPBE gave single points at those structures on the coarse mesh, stretched to each one's own lattice (for r²SCAN+rVV10 only to first order, by the pressure), and take r²SCAN's correction for the mesh and its force constants. Each relaxed its own gases and elements.", "search": "Each potential relaxed the guest from starts all over the crystal and within 2.8 Å of each vacancy, and shook the lowest forms. Forms with a neighbour of another element in the vacancy, and the guest at that neighbour's site, were also sought. r²SCAN screened the unlike low ones by single points, and relaxed the likeliest. A lower form can be missed, and the guest meets no other defect or guest. Twenty random cases were searched again, harder and from another seed but with the same potentials. They gave no lower interstitial, and one trap that was 0.04 eV lower. ", "definitions": "A solution energy is that of putting one guest atom in the crystal, in the lowest form found, and is positive where that costs energy. It's static unless it has the zero-point energies, of the guest and the gas alone. At a vacancy the guest may take the empty site or lie beside it, and the removed atom joins its own pure element (N₂ gas; body-centred cubic Ta), so those energies are lower in a crystal that is poor in that element, and the sites are not for one equilibrium. A binding energy is that gained when an interstitial guest meets a vacancy that is already there. A solubility is the guests per host atom in equilibrium with 1 bar of each named gas, for an ideal gas and guests that don't meet. Above about −2 it only says how far the guest's activity must fall for the solution to be dilute, and any compound that the guest forms with the host would cap it. Values at a temperature count the guest's own harmonic vibrations and its equivalent places, but not the host's vibrations, expansion, melting or changes of phase, which can be worth a decade or two. A relaxation volume is the defect's swelling of the crystal at a fixed shape: the rise in the cell's pressure times its volume, over the bulk modulus for an even scaling of the perfect crystal. A free crystal's can differ much where the crystal is anisotropic or its atoms shift under pressure, and a small one even in sign. The strain energy is roughly what the even swelling would release, and hasn't been taken off.", "known_errors": "We found no sound measurement for this sort of guest and host, so these values are unchecked. In tests, a still finer mesh moved solution and binding energies by up to 0.07 eV (6%) in eight cases, harder datasets at 600 eV by up to 0.04 eV (1%) in six, and a self-consistent density moved five solution energies by up to 0.03 eV (1%). Seventeen metals' vacancies were within 3% of a second program's. The fine mesh's own correction can be 0.6 eV (20 to 60%), so the other methods, which borrow it, aren't wholly independent. The cell's size wasn't tested. Relaxation volumes come from the coarse mesh, and were up to 12% off for five interstitials, and probably about 20% for copper's vacancy, though one doubtful test gave 50%.", "host": {"name": "Ta₄N₅", "structure": "rock salt with ordered vacancies on a fifth of the metal sites", "space_group": "I4/m (87)", "r²SCAN lattice constants, Å": [6.871, 6.871, 4.273], "r²SCAN bulk modulus, under a uniform stretch with no relaxation, GPa": 336, "supercell": "135 sites, about 13 Å or more from their images", "formation energy, eV per atom": {"r²SCAN": -1.24, "r²SCAN+rVV10": -1.31, "PBEsol": -1.26, "RPBE": -0.89}, "r²SCAN mean Bader charges, e": {"Ta": 2.13, "N": -1.7}}, "forms": {"as an interstitial": {"solution energy, eV": {"from H₂ gas": {"static": {"r²SCAN": 1.2, "r²SCAN+rVV10": 1.18, "PBEsol": 1.08, "RPBE": 1.33}, "with zero-point energies": {"r²SCAN": 1.37, "r²SCAN+rVV10": 1.35, "PBEsol": 1.26, "RPBE": 1.51}}}, "agreement": "r²SCAN, r²SCAN+rVV10, PBEsol and RPBE put the static solution energy from H₂ gas from 1.08 to 1.33 eV, a spread of 21% of r²SCAN's value.", "log₁₀ of the solubility in this form": {"under H₂": {"100 °C": {"r²SCAN": -21.5, "r²SCAN+rVV10": -21.2, "PBEsol": -20.4, "RPBE": -23.6}, "400 °C": {"r²SCAN": -13.6, "r²SCAN+rVV10": -13.4, "PBEsol": -13.0, "RPBE": -14.8}, "800 °C": {"r²SCAN": -9.9, "r²SCAN+rVV10": -9.8, "PBEsol": -9.6, "RPBE": -10.7}}}, "r²SCAN's lowest form": {"form": "The guest lies 1.26 Å from the nearest site, which is one of N.", "guest's nearest atoms' distances, Å": {"N": [1.03]}, "guest's Bader charge, e": 0.48, "guest's Bader volume, Å³": 2.2, "quanta of the guest's vibrations, meV": [104, 106, 394], "relaxation volume, Å³": 3.0, "strain energy of the fixed cell, eV": 0.01, "atoms around the guest (x y z from it, Å)": "N -0.36 -0.97 0.00; N 0.21 0.91 2.16; N 0.21 0.91 -2.16; N 2.36 0.27 0.00; N -1.91 1.56 0.00; Ta -0.54 -1.04 2.26; Ta -0.54 -1.04 -2.26; Ta 1.79 -1.84 0.00; Ta -2.56 -0.58 0.00; Ta 2.17 0.21 2.19; Ta 2.17 0.21 -2.19; N 0.86 3.05 0.00; N 1.52 -1.86 2.11; N 1.52 -1.86 -2.11; Ta -1.72 1.67 2.17; Ta -1.72 1.67 -2.17; N -2.59 -0.38 -2.11; N -2.59 -0.38 2.11; Ta -1.24 -3.27 0.00"}, "other low forms": [{"static energy over that form, eV": {"r²SCAN": 0.0, "r²SCAN+rVV10": 0.0, "PBEsol": -0.06, "RPBE": -0.06}, "in r²SCAN": {"form": "The guest lies 1.22 Å from the nearest site, which is one of N.", "guest's nearest atoms' distances, Å": {"N": [1.04]}, "guest's Bader charge, e": 0.46, "guest's Bader volume, Å³": 2.3, "quanta of the guest's vibrations, meV": [117, 117, 393], "relaxation volume, Å³": 2.7, "strain energy of the fixed cell, eV": 0.01, "atoms around the guest (x y z from it, Å)": "N 0.00 0.00 1.04; N -2.12 0.64 -0.90; N -0.64 -2.12 -0.90; N 0.64 2.12 -0.90; N 2.12 -0.64 -0.90; Ta -0.78 -2.04 1.28; Ta -2.04 0.78 1.28; Ta 2.04 -0.78 1.28; Ta 0.78 2.04 1.28; N 0.00 0.00 -3.06; Ta -2.73 -1.49 -0.96; Ta -1.49 2.73 -0.96; Ta 1.49 -2.73 -0.96; Ta 2.73 1.49 -0.96; N 1.31 -2.82 1.19; N -1.31 2.82 1.19; N 2.82 1.31 1.19; N -2.82 -1.31 1.19"}}]}, "at the N vacancy": {"site": "N has 2 kinds of site, and its lowest vacancy found is on the Wyckoff site 8h with or without the guest.", "lone vacancy's formation energy, eV": {"r²SCAN": 2.77, "r²SCAN+rVV10": 2.97, "PBEsol": 2.93, "RPBE": 2.14}, "solution energy, with the making of the vacancy, eV": {"from H₂ gas": {"static": {"r²SCAN": 2.56, "r²SCAN+rVV10": 2.71, "PBEsol": 2.66, "RPBE": 2.18}, "with zero-point energies": {"r²SCAN": 2.59, "r²SCAN+rVV10": 2.73, "PBEsol": 2.7, "RPBE": 2.21}}}, "binding energy, eV": {"static": {"r²SCAN": 1.41, "r²SCAN+rVV10": 1.44, "PBEsol": 1.34, "RPBE": 1.29}, "with zero-point energies": {"r²SCAN": 1.55, "r²SCAN+rVV10": 1.58, "PBEsol": 1.49, "RPBE": 1.44}}, "agreement": "r²SCAN, r²SCAN+rVV10, PBEsol and RPBE put the static binding energy from 1.29 to 1.44 eV, a spread of 11% of r²SCAN's value.", "log₁₀ of the vacancies per host atom that would trap half of the guests": {"100 °C": {"r²SCAN": -20.9, "r²SCAN+rVV10": -21.3, "PBEsol": -20.4, "RPBE": -19.6}, "400 °C": {"r²SCAN": -11.6, "r²SCAN+rVV10": -11.8, "PBEsol": -11.3, "RPBE": -10.9}, "800 °C": {"r²SCAN": -7.3, "r²SCAN+rVV10": -7.5, "PBEsol": -7.2, "RPBE": -6.9}}, "in r²SCAN": {"form": "The guest is on a site of N, 0.24 Å from its centre.", "guest's nearest atoms' distances, Å": {"Ta": [2.02, 2.11, 2.11, 2.11, 2.38]}, "guest's Bader charge, e": -0.67, "guest's Bader volume, Å³": 5.7, "quanta of the guest's vibrations, meV": [89, 116, 125], "relaxation volume, Å³": 0.2, "strain energy of the fixed cell, eV": 0.0, "atoms around the guest (x y z from it, Å)": "Ta 0.47 1.97 0.00; Ta 0.00 -0.11 -2.11; Ta 0.00 -0.11 2.11; Ta -2.05 0.52 0.00; Ta -0.74 -2.26 0.00; N 2.62 1.32 0.00; N -1.48 2.60 0.00; N 1.97 -0.80 -2.11; N 1.97 -0.80 2.11; N 0.69 1.97 -2.16; N 0.69 1.97 2.16; N -2.11 0.48 -2.14; N -2.11 0.48 2.14; N -2.78 -1.48 0.00; N -0.84 -2.18 -2.17; N -0.84 -2.18 2.17; N 1.35 -2.96 0.00"}}, "at the Ta vacancy": {"lone vacancy's formation energy, eV": {"r²SCAN": 1.9, "r²SCAN+rVV10": 2.14, "PBEsol": 3.01, "RPBE": 1.86}, "solution energy, with the making of the vacancy, eV": {"from H₂ gas": {"static": {"r²SCAN": 1.95, "r²SCAN+rVV10": 2.14, "PBEsol": 2.97, "RPBE": 2.11}, "with zero-point energies": {"r²SCAN": 2.11, "r²SCAN+rVV10": 2.3, "PBEsol": 3.14, "RPBE": 2.27}}}, "binding energy, eV": {"static": {"r²SCAN": 1.16, "r²SCAN+rVV10": 1.18, "PBEsol": 1.12, "RPBE": 1.08}, "with zero-point energies": {"r²SCAN": 1.16, "r²SCAN+rVV10": 1.19, "PBEsol": 1.14, "RPBE": 1.09}}, "agreement": "r²SCAN, r²SCAN+rVV10, PBEsol and RPBE put the static binding energy from 1.08 to 1.18 eV, a spread of 9% of r²SCAN's value.", "log₁₀ of the vacancies per host atom that would trap half of the guests": {"100 °C": {"r²SCAN": -16.2, "r²SCAN+rVV10": -16.6, "PBEsol": -16.2, "RPBE": -15.6}, "400 °C": {"r²SCAN": -9.2, "r²SCAN+rVV10": -9.4, "PBEsol": -9.2, "RPBE": -8.9}, "800 °C": {"r²SCAN": -6.0, "r²SCAN+rVV10": -6.1, "PBEsol": -6.0, "RPBE": -5.8}}, "in r²SCAN": {"form": "The guest lies 1.01 Å from the nearest site, which is one of N. Site with no atom of its own within 0.7 Å: Ta (1.5 Å from the guest).", "guest's nearest atoms' distances, Å": {"N": [1.04]}, "guest's Bader charge, e": 0.49, "guest's Bader volume, Å³": 2.1, "quanta of the guest's vibrations, meV": [89, 124, 377], "relaxation volume, Å³": 0.0, "strain energy of the fixed cell, eV": 0.0, "atoms around the guest (x y z from it, Å)": "N -0.23 -0.71 -0.73; N 0.41 1.36 1.38; Ta -2.37 -0.09 -0.62; Ta 1.98 -1.35 -0.60; N 1.80 -1.35 1.42; N -2.33 0.14 1.42; N -1.71 2.07 -0.68; N 2.59 0.77 -0.72; Ta 2.28 0.77 1.42; Ta -1.38 2.12 1.45; Ta -1.01 -2.74 -0.56; Ta -0.30 -0.54 -2.91; N -0.88 -2.71 1.44; N 0.44 1.41 -2.83"}}}, "run_times": ["a perfect crystal, relaxed in r²SCAN in VASP, 3 runs (1 to 9 atoms): 60 to 4,619 s each on 32 vCPUs (AMD EPYC).", "a perfect crystal, relaxed in PBEsol in VASP, 2 runs (1 to 9 atoms): 65 to 3,890 s each on 32 vCPUs (AMD EPYC, Intel Xeon).", "a perfect crystal, relaxed in RPBE in VASP, 2 runs (1 to 9 atoms): 53 to 4,510 s each on 32 vCPUs (AMD EPYC).", "a perfect crystal, relaxed in r²SCAN+rVV10 in VASP, 2 runs (1 to 9 atoms): 73 to 2,811 s each on 32 vCPUs (AMD EPYC).", "a reference gas, relaxed in r²SCAN in VASP, with its vibrations, 2 runs (2 atoms): 197 to 351 s each on 16 vCPUs (AMD EPYC).", "a reference gas, relaxed in PBEsol in VASP, with its vibrations, 2 runs (2 atoms): 131 to 195 s each on 16 vCPUs (AMD EPYC).", "a reference gas, relaxed in RPBE in VASP, with its vibrations, 2 runs (2 atoms): 90 to 185 s each on 16 vCPUs (AMD EPYC).", "a reference gas, relaxed in r²SCAN+rVV10 in VASP, with its vibrations, 2 runs (2 atoms): 550 to 1,448 s each on 16 vCPUs (AMD EPYC).", "single points in r²SCAN and r²SCAN+rVV10 in VASP, with Bader charges by critic2, and r²SCAN's levels on the fine mesh, 12 runs (134 to 136 atoms): 3,514 to 15,249 s each on 32 vCPUs (AMD EPYC, Intel Xeon).", "a PBEsol single point in VASP, on the coarse mesh, 12 runs (134 to 136 atoms): 797 to 1,563 s each on 16 vCPUs (AMD EPYC, Intel Xeon).", "a RPBE single point in VASP, on the coarse mesh, 12 runs (134 to 136 atoms): 1,162 to 1,784 s each on 16 vCPUs (AMD EPYC, Intel Xeon).", "a search for forms and paths with the learned potential PET-MAD-S 1.6, which only proposes structures (136 atoms): 2,321 s on 8 vCPUs (AMD EPYC).", "a search for forms and paths with the learned potential PET-OMat-S 1.0, which only proposes structures (136 atoms): 2,238 s on 8 vCPUs (AMD EPYC).", "the choice of the next runs, with any further paths from the learned potential PET-MAD-S 1.6, 9 runs: 1 to 3 s each on 4 vCPUs (AMD EPYC, Intel Xeon).", "a r²SCAN single point in VASP, to screen a proposed structure, 49 runs (134 to 136 atoms): 564 to 1,641 s each on 16 vCPUs (AMD EPYC, Intel Xeon).", "a r²SCAN relaxation in VASP, with the guest's force constants, 11 runs (135 to 136 atoms): 2,640 to 6,332 s each on 32 vCPUs (AMD EPYC).", "a r²SCAN search for a saddle in VASP, with the guest's force constants and a descent to its ends, 9 runs (136 atoms): 3,164 to 7,726 s each on 32 vCPUs (AMD EPYC, Intel Xeon).", "a r²SCAN search for a saddle in VASP, from an elastic band, with the guest's force constants and a descent to its ends (136 atoms): 16,147 s on 32 vCPUs (AMD EPYC).", "PBEsol single points in VASP, with and without spin, 4 runs (135 to 136 atoms): 2,198 to 3,759 s each on 16 vCPUs (AMD EPYC, Intel Xeon).", "a search for single sites' forms with the learned potential PET-MAD-S 1.6, which only proposes structures, 2 runs (134 atoms): 844 to 1,508 s each on 4 vCPUs (AMD EPYC).", "a search for single sites' forms with the learned potential PET-OMat-S 1.0, which only proposes structures, 2 runs (134 atoms): 623 to 986 s each on 4 vCPUs (AMD EPYC).", "a r²SCAN relaxation in VASP, 3 runs (134 atoms): 2,494 to 3,855 s each on 32 vCPUs (AMD EPYC, Intel Xeon).", "a search for the guest's forms at a vacancy with the learned potential PET-MAD-S 1.6, which only proposes structures, 4 runs (135 atoms): 254 to 784 s each on 8 vCPUs (AMD EPYC).", "a search for the guest's forms at a vacancy with the learned potential PET-OMat-S 1.0, which only proposes structures, 2 runs (135 atoms): 171 to 269 s each on 8 vCPUs (AMD EPYC)."]}